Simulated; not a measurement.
{"material": "amorphous Si₆₀Sr₄₀ oxynitride with 8% N", "family": "silicate, aluminate and oxynitride glasses", "design": {"Al": 0, "Mg": 0, "Sr": 40, "La": 0, "Y": 0, "Sc": 0, "Ta": 0, "Ti": 0, "nitrogen": 8}, "nominal_atomic_percent": {"Si": 23.64, "Sr": 15.76, "O": 55.76, "N": 4.85}, "method": "One small cell of this glass, which a learned potential quenched from the melt. r²SCAN in the DFT code relaxed the atoms without spin, in a cell whose volume the potential had set, and HSE06 was run on the result. A gap lies between a cell's highest filled and lowest empty levels at Γ, so tail and defect states count. The formation energy is from the elements' crystals and O₂ and N₂ molecules, with no correction. The quench is many orders of magnitude faster than any real melt's, and the glass has no hydrogen or pores, so a deposited film may be denser or lighter. This composition may crystallise, unmix or lose nitrogen when it is really melted.", "check_against_measurements": "None of these values has been checked against measurements.", "atoms_in_the_cell": {"N": 4, "O": 45, "Si": 19, "Sr": 13}, "shows_crystalline_order": false, "formation_energy_ev_per_atom": -2.963, "r2scan_gap_ev": 3.989, "hse06_gap_ev": 4.947, "relaxation": {"converged": true, "steps": 13, "energy_change_ev": -0.194, "largest_force_left_ev_per_angstrom": 0.042}, "structure_from_the_learned_potential": {"cubic_cell_side_angstrom": 10.665, "positions_angstrom": {"N": [[5.611, 3.352, 6.595], [6.353, 2.388, 9.097], [4.276, 7.976, 5.926], [3.945, 4.659, 2.059]], "O": [[3.878, 9.616, 8.14], [0.224, 0.235, 6.791], [8.232, 1.105, 2.957], [7.977, 6.788, 2.547], [4.095, 6.723, 8.758], [4.787, 0.36, 10.218], [9.622, 8.646, 6.826], [7.563, 9.755, 8.301], [7.783, 4.049, 5.059], [10.539, 4.902, 8.807], [5.369, 5.138, 10.481], [5.151, 2.63, 0.835], [0.813, 0.479, 3.014], [2.635, 5.208, 10.384], [0.169, 8.571, 3.308], [7.793, 7.2, 8.306], [0.553, 9.56, 0.807], [7.093, 0.733, 0.613], [2.636, 9.373, 2.337], [5.6, 0.504, 2.832], [1.393, 3.561, 7.115], [2.865, 5.261, 4.434], [5.962, 7.677, 3.901], [3.881, 1.634, 8.089], [6.218, 6.015, 6.001], [8.481, 5.849, 0.136], [0.173, 5.714, 6.225], [5.4, 4.378, 4.139], [9.349, 3.492, 7.03], [5.69, 7.774, 1.343], [7.138, 8.483, 6.02], [10.105, 2.646, 4.615], [3.434, 10.645, 5.735], [1.783, 8.696, 6.791], [8.059, 1.47, 5.909], [0.363, 9.301, 8.968], [3.992, 4.005, 8.64], [2.256, 0.342, 9.809], [9.45, 4.661, 2.284], [1.505, 5.999, 1.86], [6.832, 4.466, 1.787], [10.487, 1.129, 10.082], [7.536, 9.371, 2.453], [1.706, 3.285, 1.228], [3.469, 2.608, 3.976]], "Si": [[8.194, 5.401, 1.643], [6.247, 4.438, 5.52], [8.819, 2.856, 5.543], [6.786, 7.913, 2.492], [4.044, 5.362, 9.541], [0.364, 9.392, 7.299], [8.045, 8.502, 7.422], [7.068, 0.298, 2.238], [3.389, 9.26, 6.528], [5.08, 2.864, 8.066], [3.826, 4.167, 3.757], [5.366, 4.234, 1.195], [1.045, 9.616, 2.445], [0.049, 4.477, 7.23], [2.363, 4.761, 1.322], [0.69, 10.45, 10.115], [3.697, 0.299, 8.997], [5.846, 7.564, 5.544], [5.937, 1.572, 10.485]], "Sr": [[10.584, 6.143, 3.826], [10.109, 2.362, 2.114], [3.354, 1.047, 2.065], [2.697, 6.052, 6.683], [8.639, 1.156, 8.322], [9.385, 10.359, 4.549], [5.85, 8.292, 9.642], [7.813, 4.909, 8.729], [1.573, 2.965, 9.422], [5.525, 1.217, 5.152], [1.663, 1.777, 5.455], [3.625, 7.356, 2.985], [0.043, 6.735, 10.452]]}}, "structure_relaxed_by_dft": {"cubic_cell_side_angstrom": 10.665, "positions_angstrom": {"N": [[5.709, 3.525, 6.744], [6.404, 2.393, 9.148], [4.286, 8.066, 5.942], [4.004, 4.593, 2.136]], "O": [[3.848, 9.63, 8.135], [0.099, 0.196, 6.671], [8.253, 1.083, 2.95], [7.845, 6.76, 2.58], [4.1, 6.661, 8.809], [4.811, 0.336, 10.209], [9.662, 8.53, 6.797], [7.637, 9.682, 8.224], [7.871, 4.236, 5.17], [10.55, 4.866, 8.904], [5.36, 5.094, 10.542], [5.154, 2.568, 0.876], [0.718, 0.444, 3.051], [2.651, 5.194, 10.511], [0.115, 8.497, 3.2], [7.669, 7.091, 8.081], [0.551, 9.634, 0.77], [7.106, 0.72, 0.621], [2.578, 9.377, 2.352], [5.614, 0.485, 2.865], [1.417, 3.544, 7.185], [3.114, 5.268, 4.542], [5.845, 7.833, 3.821], [3.988, 1.623, 8.07], [6.095, 6.08, 5.785], [8.243, 6.046, 0.068], [0.23, 5.711, 6.309], [5.524, 4.034, 4.17], [9.403, 3.479, 7.081], [5.638, 7.775, 1.275], [7.186, 8.512, 5.889], [10.124, 2.919, 4.572], [3.374, 0.054, 5.743], [1.772, 8.726, 6.733], [8.082, 1.579, 5.83], [0.379, 9.375, 8.896], [3.966, 3.964, 8.743], [2.273, 0.396, 9.782], [9.518, 4.846, 1.982], [1.554, 5.881, 2.052], [6.894, 4.38, 1.758], [10.5, 1.167, 10.001], [7.529, 9.355, 2.388], [1.74, 3.212, 1.302], [3.414, 2.582, 4.02]], "Si": [[8.108, 5.484, 1.562], [6.29, 4.491, 5.533], [8.857, 2.969, 5.553], [6.708, 7.942, 2.435], [4.036, 5.33, 9.629], [0.343, 9.389, 7.24], [8.062, 8.428, 7.317], [7.075, 0.29, 2.241], [3.365, 9.324, 6.513], [5.123, 2.901, 8.14], [3.923, 4.099, 3.82], [5.391, 4.166, 1.228], [0.989, 9.615, 2.429], [0.096, 4.477, 7.316], [2.408, 4.673, 1.433], [0.695, 10.485, 10.065], [3.718, 0.312, 8.993], [5.822, 7.658, 5.453], [5.951, 1.542, 10.503]], "Sr": [[10.451, 6.073, 3.932], [10.081, 2.413, 2.148], [3.345, 1.015, 2.12], [2.783, 6.062, 6.72], [8.648, 1.134, 8.236], [9.312, 10.244, 4.5], [5.916, 8.216, 9.565], [7.823, 4.859, 8.699], [1.601, 2.947, 9.476], [5.488, 1.341, 5.136], [1.57, 1.79, 5.439], [3.564, 7.342, 2.947], [10.657, 6.527, 0.078]]}}, "run_times": ["a learned potential's quench at 7 K/ps in LAMMPS, 4 melts to a run, 4 runs (399 to 401 atoms): 2,078 to 3,689 s each on 4 vCPUs (AMD EPYC, Intel Xeon).", "a learned potential's quench of 6 small cells in LAMMPS (81 atoms): 128 s on 4 vCPUs (AMD EPYC).", "r²SCAN relaxation, 6 runs (79 to 81 atoms): 42 to 92 s each on 16 vCPUs (Intel Xeon).", "r²SCAN single point, 6 runs (79 to 81 atoms): 9 to 19 s each on 16 vCPUs (Intel Xeon).", "HSE06 single point, 6 runs (79 to 81 atoms): 11 to 42 s each on 16 vCPUs (AMD EPYC, Intel Xeon)."]}